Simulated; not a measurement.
{"material": "Fddd RuAl₂(111) on F-43m YPtSb(110)", "family": "junctions of semiconductors and insulators", "design": {"substrate": "YPtSb", "film": "RuAl2", "fit": 1}, "method": "One abrupt interface between two stoichiometric slabs in vacuum, at 0 K, with the film strained to the substrate. Indices are on the axes of each space group's standard setting. Each crystal was relaxed beforehand in r²SCAN+rVV10 in VASP. The learned potential PET-MAD ranked its faces and endings, and with D3 chose the arrangement, and but for magnetic metals and some other magnets set the film's thinning and inner displacements and each slab's far face, which DFT holds as they are. r²SCAN+rVV10 in our DFT code (PAW, 480 eV, dipole correction) relaxed up to 6 Å on each side of the interface, and the same atoms of each slab alone, for up to three pairs of endings. The values are those of the pair with the highest work of separation less the cost of its two cuts, which is the potential's less what the bare slabs gain in DFT. Band edges are those of the unstrained bulk crystals in HSE06, plus any spin–orbit shift from r²SCAN in VASP, lined up by the atoms' potentials in each slab's middle, and followed to the interface along any field there.", "check_against_measurements": {"summary": "The valence offsets were compared with published measurements on 103 pairs, whatever face was measured, and the conduction offsets on 40, many of them derived from measured gaps. They were 0.91 and 0.93 eV off (root mean square). Half of the valence offsets were within 0.38 eV, but 19 missed by over 1 eV, and the worst by 3.9 eV. Sorted afterwards, those with a face that is said to be made neutral by a partly filled plane, or with a warning of a field, did no better than predicting no change, and those with a gap of over 6 eV were about 1.2 eV off. The work and the dipole are unchecked. About a fifth of the library was added after this comparison: most of its magnets, ordered alloys and semimetals, every crystal of over 24 atoms, and those with Pr, Nd or a noble gas.", "properties": {"valence offset": {"bar": "missed, with a mean error in a change of 0.92 eV, against a bar of 0.35 and 1.76 for predicting no change", "least_change_taken_as_resolved": "0.95 eV"}, "conduction offset": {"bar": "missed, with a mean error in a change of 0.70 eV, against a bar of 0.35 and 1.42 for predicting no change", "least_change_taken_as_resolved": "0.95 eV"}}}, "known_limit": "Our DFT code often warns that a k-mesh, which is shifted off Γ, lacks the crystal's symmetry. For 107 bulk crystals with that warning, the HSE06 gaps were within 0.1 eV of VASP's. Its effect on the slabs is untested.", "warnings": ["Nothing tests how far the two crystals would react in time, or whether this interface could be grown. Other faces, endings or oxygen contents can give very different values."], "caution": "Some of these results are doubtful; see the notes after them.", "substrate": {"formula": "YPtSb", "space_group": "F-43m", "lattice_lengths_A": [6.566, 6.566, 6.566], "face": "(110)", "cells_in_the_ending": 1, "outer_planes_before_relaxing": "YPtSb, YPtSb at 2.3 Å", "on_the_relaxed_bare_face": "each element's outermost atom lies at a depth of 0.0 Å for Sb, 0.1 Å for Y and 0.3 Å for Pt", "hse06_gap_eV": 0.64, "r2scan_rvv10_gap_without_spin_orbit_coupling_eV": 0.53, "spin_orbit_coupling_included": true, "bare_ionisation_energy_eV": 3.64, "bare_electron_affinity_eV": 3.0}, "film": {"formula": "RuAl2", "space_group": "Fddd", "lattice_lengths_A": [4.699, 7.963, 8.772], "face": "(111)", "cells_in_the_ending": 1, "outer_planes_before_relaxing": "Al, RuAl at 1.1 Å, RuAl at 2.3 Å", "on_the_relaxed_bare_face": "each element's outermost atom lies at a depth of 0.0 Å for Al and 1.1 Å for Ru", "note": "The lattice lengths are the unstrained crystal's, and the bare levels the strained film's.", "hse06_gap_eV": 0.59, "r2scan_rvv10_gap_without_spin_orbit_coupling_eV": 0.18, "spin_orbit_coupling_included": true, "bare_ionisation_energy_eV": 4.09, "bare_electron_affinity_eV": 3.5}, "fit": "4 cells of RuAl₂(111) on 3 of YPtSb(110), with [1-10] along [1-10], in 91.4 Å² and 234 atoms; the film is strained by +2.0% and +0.3% in the plane and −0.7% along its normal", "values": {"valence_offset_eV": 0.1, "conduction_offset_eV": 0.06, "work_of_separation_J_per_m2": 2.05, "shortest_distance_across_A": 2.38, "interface_dipole_eV": 0.56, "alignment": "between types I and II, as the two conduction edges are nearly level"}, "standard_errors": {}, "definitions": {"valence_offset_eV": "The film's valence edge less the substrate's.", "conduction_offset_eV": "The film's conduction edge less the substrate's.", "work_of_separation_J_per_m2": "The energy to part the interface into two relaxed slabs, with the film still strained.", "shortest_distance_across_A": "The shortest distance between an atom of the substrate and one of the film.", "interface_dipole_eV": "How far joining raises the film's levels against the substrate's, from where a common vacuum level puts them."}, "search": ["the learned potential PET-MAD, with D3's dispersion, relaxed 32 placings, and has a work of separation of 2.14 J/m² for this one", "YPtSb ends, before relaxing and in one cell of its face, in YPtSb, YPtSb at 2.3 Å", "RuAl₂ ends, before relaxing and in one cell of its face, in Al, RuAl at 1.1 Å, RuAl at 2.3 Å"], "other_endings": [], "bonding": "shortest distance across 2.38 Å (Al–Pt, the film's atom first); contacts within 1.17 times their covalent radii and 0.7 Å of both atoms' shortest: Al–Pt 6.6 per nm² at 2.38–2.77 Å, Al–Sb 4.4 per nm² at 2.54–2.89 Å, Ru–Pt 3.3 per nm² at 2.94–3.15 Å, Al–Y 5.5 per nm² at 2.95–3.29 Å, Ru–Y 2.2 per nm² at 3.20–3.22 Å", "structure": {"cell_A": [[4.643, 0.0, 0.0], [0.0, 19.697, 0.0], [0.0, 0.0, 57.6]], "symbols": "Y Pt Sb Y Pt Sb Y Pt Sb Y Pt Sb Y Pt Sb Y Pt Sb Y Pt Sb Y Pt Sb Y Pt Sb Y Pt Sb Y Pt Sb Y Pt Sb Y Pt Sb Y Pt Sb Y Pt Sb Y Pt Sb Y Pt Sb Y Pt Sb Y Pt Sb Y Pt Sb Y Pt Sb Y Pt Sb Y Pt Sb Y Pt Sb Y Pt Sb Y Pt Sb Y Pt Sb Y Pt Sb Y Pt Sb Y Pt Sb Al Al Ru Ru Al Al Al Al Ru Ru Al Al Al Al Ru Ru Al Al Al Al Ru Ru Al Al Al Al Ru Ru Al Al Al Al Ru Ru Al Al Al Al Ru Ru Al Al Al Al Ru Ru Al Al Al Al Ru Ru Al Al Al Al Ru Ru Al Al Al Al Ru Ru Al Al Al Al Ru Ru Al Al Al Al Ru Ru Al Al Al Al Ru Ru Al Al Al Al Ru Ru Al Al Al Al Ru Ru Al Al Al Al Ru Ru Al Al Al Al Ru Ru Al Al Al Al Ru Ru Al Al Al Al Ru Ru Al Al Al Al Ru Ru Al Al Al Al Ru Ru Al Al Al Al Ru Ru Al Al Al Al Ru Ru Al Al", "substrate_atoms": 90, "positions_from_the_learned_potential_A": [[2.32, 3.27, 6.81], [0.0, 4.96, 7.0], [2.32, 19.69, 6.71], [0.0, 0.02, 9.13], [2.32, 1.68, 9.11], [4.64, 3.27, 9.14], [2.32, 3.28, 11.45], [0.0, 4.92, 11.45], [2.32, 0.0, 11.45], [0.0, 6.57, 13.77], [2.32, 1.64, 13.77], [0.0, 3.28, 13.77], [2.32, 3.28, 16.09], [0.0, 4.92, 16.09], [2.32, 0.0, 16.09], [0.0, 0.0, 18.41], [2.32, 1.64, 18.41], [0.0, 3.28, 18.41], [2.32, 3.28, 20.73], [0.0, 4.92, 20.73], [2.32, 6.57, 20.73], [0.0, 0.0, 23.05], [2.32, 1.64, 23.05], [0.0, 3.28, 23.05], [2.43, 3.27, 25.32], [0.05, 4.98, 25.33], [2.33, 19.69, 25.43], [0.17, 0.12, 27.85], [2.55, 1.77, 27.98], [0.3, 3.26, 27.41], [2.32, 9.84, 6.81], [0.0, 11.52, 7.0], [2.32, 6.56, 6.71], [0.0, 6.59, 9.13], [2.32, 8.24, 9.11], [4.64, 9.83, 9.14], [2.32, 9.85, 11.45], [0.0, 11.49, 11.45], [2.32, 6.57, 11.45], [0.0, 13.13, 13.77], [2.32, 8.21, 13.77], [0.0, 9.85, 13.77], [2.32, 9.85, 16.09], [0.0, 11.49, 16.09], [2.32, 6.57, 16.09], [0.0, 6.57, 18.41], [2.32, 8.21, 18.41], [0.0, 9.85, 18.41], [2.32, 9.85, 20.73], [0.0, 11.49, 20.73], [2.32, 13.13, 20.73], [0.0, 6.57, 23.05], [2.32, 8.21, 23.05], [0.0, 9.85, 23.05], [2.3, 9.82, 25.35], [4.61, 11.48, 25.37], [2.34, 6.52, 25.36], [4.49, 6.38, 27.94], [2.07, 8.02, 27.59], [4.62, 9.78, 27.56], [2.32, 16.4, 6.81], [0.0, 18.09, 7.0], [2.32, 13.13, 6.71], [0.0, 13.15, 9.13], [2.32, 14.81, 9.11], [4.64, 16.4, 9.14], [2.32, 16.41, 11.45], [0.0, 18.06, 11.45], [2.32, 13.13, 11.45], [0.0, 19.7, 13.77], [2.32, 14.77, 13.77], [0.0, 16.41, 13.77], [2.32, 16.41, 16.09], [0.0, 18.06, 16.09], [2.32, 13.13, 16.09], [0.0, 13.13, 18.41], [2.32, 14.77, 18.41], [0.0, 16.41, 18.41], [2.32, 16.41, 20.73], [0.0, 18.06, 20.73], [2.32, 19.7, 20.73], [0.0, 13.13, 23.05], [2.32, 14.77, 23.05], [0.0, 16.41, 23.05], [2.23, 16.31, 25.49], [4.59, 18.09, 25.39], [2.27, 13.1, 25.35], [4.46, 13.28, 27.63], [2.1, 15.6, 28.79], [4.41, 16.52, 27.63], [4.56, 15.34, 50.89], [1.25, 18.16, 50.24], [2.2, 15.77, 49.85], [4.53, 13.81, 48.88], [4.53, 16.47, 48.64], [2.18, 14.36, 47.77], [2.22, 16.97, 47.44], [4.53, 14.96, 46.51], [4.49, 17.55, 46.2], [2.14, 15.54, 45.3], [2.11, 18.13, 45.03], [4.42, 16.1, 44.09], [0.98, 13.79, 43.79], [2.13, 16.7, 42.85], [3.26, 14.36, 42.58], [4.4, 17.26, 41.65], [0.88, 14.93, 41.38], [2.04, 17.83, 40.44], [3.24, 15.52, 40.14], [0.91, 13.5, 39.2], [0.87, 16.09, 38.93], [3.17, 14.07, 38.0], [3.14, 16.66, 37.73], [0.81, 14.64, 36.79], [0.85, 17.24, 36.49], [3.16, 15.23, 35.55], [3.13, 17.82, 35.28], [0.8, 15.81, 34.39], [1.93, 13.46, 34.06], [3.08, 16.42, 33.18], [4.29, 14.11, 32.84], [0.76, 16.87, 32.05], [1.96, 14.66, 31.72], [3.19, 17.5, 30.8], [4.23, 15.15, 30.31], [0.94, 17.71, 29.76], [1.07, 10.41, 50.89], [2.41, 13.24, 50.24], [3.36, 10.84, 49.85], [1.05, 8.89, 48.88], [1.04, 11.54, 48.64], [3.34, 9.43, 47.77], [3.39, 12.04, 47.44], [1.04, 10.03, 46.51], [1.01, 12.63, 46.2], [3.3, 10.61, 45.3], [3.27, 13.2, 45.03], [0.94, 11.18, 44.09], [2.14, 8.86, 43.79], [3.29, 11.77, 42.85], [4.42, 9.44, 42.58], [0.92, 12.34, 41.65], [2.04, 10.01, 41.38], [3.2, 12.91, 40.44], [4.4, 10.59, 40.14], [2.07, 8.58, 39.2], [2.03, 11.16, 38.93], [4.34, 9.14, 38.0], [4.3, 11.74, 37.73], [1.97, 9.71, 36.79], [2.01, 12.32, 36.49], [4.32, 10.3, 35.55], [4.29, 12.89, 35.28], [1.96, 10.89, 34.39], [3.08, 8.53, 34.05], [4.26, 11.5, 33.16], [0.8, 9.19, 32.8], [1.96, 11.97, 31.88], [3.11, 9.73, 31.75], [4.33, 12.68, 30.78], [0.54, 10.35, 30.25], [2.05, 13.25, 29.66], [2.24, 5.49, 50.89], [3.57, 8.31, 50.24], [4.52, 5.92, 49.85], [2.21, 3.97, 48.88], [2.21, 6.62, 48.64], [4.5, 4.51, 47.77], [4.55, 7.12, 47.44], [2.2, 5.11, 46.51], [2.17, 7.7, 46.2], [4.46, 5.69, 45.3], [4.43, 8.28, 45.03], [2.1, 6.25, 44.09], [3.3, 3.94, 43.79], [4.45, 6.85, 42.85], [0.94, 4.51, 42.58], [2.08, 7.42, 41.65], [3.2, 5.08, 41.38], [4.36, 7.98, 40.44], [0.92, 5.67, 40.14], [3.23, 3.65, 39.2], [3.19, 6.24, 38.93], [0.85, 4.22, 38.0], [0.82, 6.81, 37.73], [3.14, 4.79, 36.79], [3.17, 7.4, 36.49], [0.84, 5.38, 35.55], [0.81, 7.97, 35.28], [3.1, 5.95, 34.36], [4.2, 3.6, 34.05], [0.73, 6.56, 33.1], [1.89, 4.21, 32.87], [3.1, 7.09, 31.82], [4.15, 4.75, 31.69], [0.78, 7.75, 30.7], [1.69, 5.31, 30.46], [3.08, 8.57, 29.67], [3.4, 0.56, 50.89], [0.09, 3.39, 50.24], [1.04, 0.99, 49.85], [3.37, 18.74, 48.88], [3.37, 1.69, 48.64], [1.02, 19.28, 47.77], [1.06, 2.19, 47.44], [3.36, 0.18, 46.51], [3.33, 2.78, 46.2], [0.98, 0.76, 45.3], [0.95, 3.36, 45.03], [3.26, 1.33, 44.09], [4.46, 18.71, 43.79], [0.97, 1.92, 42.85], [2.1, 19.28, 42.58], [3.24, 2.49, 41.65], [4.36, 0.16, 41.38], [0.88, 3.06, 40.44], [2.08, 0.74, 40.14], [4.39, 18.42, 39.2], [4.35, 1.32, 38.93], [2.01, 18.99, 38.0], [1.98, 1.89, 37.73], [4.3, 19.56, 36.79], [4.33, 2.47, 36.49], [2.0, 0.46, 35.55], [1.97, 3.04, 35.28], [4.23, 1.01, 34.36], [0.73, 18.42, 34.08], [1.79, 1.6, 33.12], [3.06, 19.03, 32.76], [4.11, 2.05, 31.87], [0.7, 19.48, 31.62], [1.74, 2.75, 30.81], [2.72, 0.37, 30.18], [3.83, 3.37, 29.69]], "relaxed_positions_A": [[2.32, 3.27, 6.81], [0.0, 4.96, 7.0], [2.32, 19.69, 6.71], [0.0, 0.02, 9.13], [2.32, 1.68, 9.11], [4.64, 3.27, 9.14], [2.32, 3.28, 11.45], [0.0, 4.92, 11.45], [2.32, 0.0, 11.45], [0.0, 6.57, 13.77], [2.32, 1.64, 13.77], [0.0, 3.28, 13.77], [2.32, 3.28, 16.09], [0.0, 4.92, 16.09], [2.32, 0.0, 16.09], [0.0, 0.0, 18.41], [2.32, 1.64, 18.41], [0.0, 3.28, 18.41], [2.32, 3.28, 20.73], [0.0, 4.92, 20.73], [2.32, 6.57, 20.73], [0.0, 0.0, 23.05], [2.32, 1.64, 23.05], [0.0, 3.28, 23.05], [2.41, 3.25, 25.34], [0.04, 4.95, 25.31], [2.35, 19.66, 25.48], [0.15, 0.06, 27.88], [2.52, 1.66, 27.94], [0.26, 3.2, 27.41], [2.32, 9.84, 6.81], [0.0, 11.52, 7.0], [2.32, 6.56, 6.71], [0.0, 6.59, 9.13], [2.32, 8.24, 9.11], [4.64, 9.83, 9.14], [2.32, 9.85, 11.45], [0.0, 11.49, 11.45], [2.32, 6.57, 11.45], [0.0, 13.13, 13.77], [2.32, 8.21, 13.77], [0.0, 9.85, 13.77], [2.32, 9.85, 16.09], [0.0, 11.49, 16.09], [2.32, 6.57, 16.09], [0.0, 6.57, 18.41], [2.32, 8.21, 18.41], [0.0, 9.85, 18.41], [2.32, 9.85, 20.73], [0.0, 11.49, 20.73], [2.32, 13.13, 20.73], [0.0, 6.57, 23.05], [2.32, 8.21, 23.05], [0.0, 9.85, 23.05], [2.29, 9.81, 25.36], [4.6, 11.46, 25.35], [2.33, 6.5, 25.37], [4.51, 6.37, 27.96], [2.12, 8.0, 27.58], [4.64, 9.75, 27.57], [2.32, 16.4, 6.81], [0.0, 18.09, 7.0], [2.32, 13.13, 6.71], [0.0, 13.15, 9.13], [2.32, 14.81, 9.11], [4.64, 16.4, 9.14], [2.32, 16.41, 11.45], [0.0, 18.06, 11.45], [2.32, 13.13, 11.45], [0.0, 19.7, 13.77], [2.32, 14.77, 13.77], [0.0, 16.41, 13.77], [2.32, 16.41, 16.09], [0.0, 18.06, 16.09], [2.32, 13.13, 16.09], [0.0, 13.13, 18.41], [2.32, 14.77, 18.41], [0.0, 16.41, 18.41], [2.32, 16.41, 20.73], [0.0, 18.06, 20.73], [2.32, 19.7, 20.73], [0.0, 13.13, 23.05], [2.32, 14.77, 23.05], [0.0, 16.41, 23.05], [2.26, 16.27, 25.51], [4.62, 18.08, 25.36], [2.27, 13.09, 25.34], [4.47, 13.24, 27.64], [2.17, 15.62, 28.84], [4.47, 16.47, 27.62], [4.52, 15.38, 50.91], [1.21, 18.21, 50.25], [2.16, 15.81, 49.86], [4.5, 13.86, 48.9], [4.49, 16.51, 48.66], [2.14, 14.4, 47.78], [2.19, 17.01, 47.46], [4.49, 15.0, 46.53], [4.46, 17.6, 46.22], [2.1, 15.58, 45.31], [2.07, 18.17, 45.04], [4.38, 16.15, 44.11], [0.94, 13.83, 43.8], [2.09, 16.74, 42.86], [3.22, 14.4, 42.59], [4.36, 17.31, 41.66], [0.84, 14.98, 41.39], [2.0, 17.88, 40.46], [3.2, 15.56, 40.15], [0.87, 13.54, 39.21], [0.83, 16.13, 38.94], [3.14, 14.11, 38.01], [3.1, 16.71, 37.74], [0.77, 14.68, 36.81], [0.81, 17.29, 36.5], [3.12, 15.27, 35.56], [3.09, 17.86, 35.29], [0.77, 15.84, 34.4], [1.9, 13.49, 34.08], [3.06, 16.44, 33.2], [4.26, 14.13, 32.85], [0.75, 16.89, 32.08], [1.95, 14.68, 31.72], [3.19, 17.51, 30.85], [4.22, 15.16, 30.36], [0.95, 17.66, 29.79], [1.04, 10.46, 50.91], [2.37, 13.28, 50.25], [3.32, 10.89, 49.86], [1.01, 8.93, 48.9], [1.01, 11.59, 48.66], [3.3, 9.48, 47.78], [3.35, 12.09, 47.46], [1.0, 10.08, 46.53], [0.97, 12.67, 46.22], [3.26, 10.66, 45.31], [3.23, 13.25, 45.04], [0.9, 11.22, 44.11], [2.1, 8.91, 43.8], [3.25, 11.82, 42.86], [4.38, 9.48, 42.59], [0.88, 12.38, 41.66], [2.0, 10.05, 41.39], [3.16, 12.95, 40.46], [4.36, 10.64, 40.15], [2.03, 8.62, 39.21], [1.99, 11.21, 38.94], [4.3, 9.19, 38.01], [4.26, 11.78, 37.74], [1.94, 9.76, 36.81], [1.97, 12.36, 36.5], [4.29, 10.35, 35.56], [4.25, 12.94, 35.29], [1.93, 10.92, 34.4], [3.05, 8.57, 34.08], [4.24, 11.52, 33.19], [0.78, 9.21, 32.83], [1.95, 12.0, 31.91], [3.1, 9.76, 31.76], [4.31, 12.68, 30.79], [0.54, 10.35, 30.28], [2.05, 13.25, 29.68], [2.2, 5.53, 50.91], [3.53, 8.36, 50.25], [4.48, 5.96, 49.86], [2.17, 4.01, 48.9], [2.17, 6.66, 48.66], [4.46, 4.55, 47.78], [4.51, 7.16, 47.46], [2.16, 5.15, 46.53], [2.13, 7.75, 46.22], [4.42, 5.73, 45.31], [4.39, 8.32, 45.04], [2.06, 6.3, 44.11], [3.26, 3.98, 43.8], [4.41, 6.89, 42.86], [0.9, 4.56, 42.59], [2.04, 7.46, 41.66], [3.16, 5.13, 41.39], [4.32, 8.03, 40.46], [0.88, 5.71, 40.15], [3.19, 3.7, 39.21], [3.15, 6.28, 38.94], [0.81, 4.26, 38.01], [0.78, 6.86, 37.74], [3.1, 4.83, 36.81], [3.13, 7.44, 36.5], [0.8, 5.42, 35.56], [0.77, 8.01, 35.29], [3.07, 5.98, 34.37], [4.19, 3.64, 34.06], [0.72, 6.58, 33.13], [1.89, 4.23, 32.87], [3.11, 7.13, 31.87], [4.15, 4.79, 31.68], [0.78, 7.77, 30.71], [1.72, 5.36, 30.48], [3.07, 8.56, 29.69], [3.36, 0.61, 50.91], [0.05, 3.44, 50.25], [1.0, 1.04, 49.86], [3.33, 18.78, 48.9], [3.33, 1.74, 48.66], [0.98, 19.33, 47.78], [1.02, 2.24, 47.46], [3.33, 0.23, 46.53], [3.29, 2.82, 46.22], [0.94, 0.81, 45.31], [0.91, 3.4, 45.04], [3.22, 1.38, 44.11], [4.42, 18.76, 43.8], [0.93, 1.97, 42.86], [2.06, 19.33, 42.59], [3.2, 2.54, 41.66], [4.33, 0.2, 41.39], [0.84, 3.1, 40.46], [2.04, 0.79, 40.15], [4.35, 18.47, 39.21], [4.31, 1.36, 38.94], [1.97, 19.04, 38.01], [1.94, 1.93, 37.74], [4.26, 19.6, 36.81], [4.29, 2.52, 36.5], [1.96, 0.5, 35.56], [1.93, 3.09, 35.29], [4.2, 1.06, 34.35], [0.69, 18.46, 34.1], [1.75, 1.63, 33.13], [3.02, 19.06, 32.78], [4.08, 2.08, 31.88], [0.66, 19.51, 31.59], [1.69, 2.77, 30.77], [2.7, 0.36, 30.2], [3.79, 3.4, 29.68]], "largest_force_eV_per_A": 0.034}, "notes_on_the_results": {"warnings": ["Alone, the slab of RuAl₂ has states deep in its gap, as a face that isn't fully reconstructed does. Its bare levels, the dipole and the work may therefore be far from a real surface's, and so may the line-up where the crystals hardly bond.", "The joined cell has rearranged, moving an atom of Pt in YPtSb by 1.4 Å, and another search could end elsewhere."]}, "run_times": ["structure search with the learned potential PET-MAD and D3 (234 atoms): 395 s on 16 vCPUs (AMD EPYC).", "r²SCAN+rVV10 potentials and edges of a bulk crystal in our DFT code, 2 runs (3 to 6 atoms): 6 s each on 16 vCPUs (AMD EPYC).", "HSE06 band edges of a bulk crystal in our DFT code, 2 runs (3 to 6 atoms): 9 to 12 s each on 16 vCPUs (AMD EPYC, Intel Xeon).", "r²SCAN+rVV10 relaxation of a slab in our DFT code, 3 runs (90 to 234 atoms): 212 to 1,612 s each on 16 vCPUs (AMD EPYC, Intel Xeon).", "r²SCAN+rVV10 single point of a slab in our DFT code (234 atoms): 303 s on 60 vCPUs (Intel Xeon).", "r²SCAN+rVV10 single point of a slab in our DFT code, 2 runs (90 to 144 atoms): 166 to 193 s each on 16 vCPUs (AMD EPYC)."]}